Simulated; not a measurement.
{"formula": "AgAt", "space_group": "F-43m", "property": "relaxed structure and formation energy", "method": {"name": "r²SCAN+rVV10", "program": "our DFT code", "known_error": "On compounds with a large volume per atom in our tests, it missed measured formation enthalpies by 0.06 eV per atom and volumes by 1.7% on average."}, "notes": ["A learned potential took the relaxation's first steps, and DFT finished it. No distortion of lower symmetry was looked for, except any that an order of spins or orbitals brings, so the crystal may be unstable against one.", "The values with spin–orbit coupling rest on a further run, with no atom moved. All the others leave it out. In our tests on six compounds, our DFT code and VASP differed by 0.01 eV per atom on average in the coupling's effect on the formation energy.", "The hull is built from a list of measured and predicted phases of these elements, in the same method. Most of those were relaxed by a learned potential and then loosely by DFT, which in a few left the potential's cell as it was.", "Nearly all the compounds of At from which the hull is built are copies of like elements' compounds, so a missing competing phase is likelier than usual.", "Spin–orbit coupling, left out unless a result names it, is strong in At. In our r²SCAN tests it raised four astatides' formation energies by 0.2 eV per At atom, lowered KAtF₄'s by as much, and narrowed the astatides' gaps by up to 0.9 eV.", "Astatine has no stable isotope, so this crystal is radioactive.", "Its two gaps alone don't show whether spin–orbit coupling has inverted the bands.", "With spin–orbit coupling a gap in r²SCAN+rVV10 is usually too narrow, unless the bands are inverted, so it needn't be nearer the real one than the gap without."], "caution": "Some of these results are doubtful; see the notes after them.", "structure": {"cell": {"a": 6.697}, "sites": [["Ag", "4a", 0, 0, 0], ["At", "4c", 0.25, 0.25, 0.25]], "relaxed_in": "r²SCAN+rVV10", "before_relaxation": {"source": "a guess, made by putting other elements into another crystal's structure, with its cell estimated from like compounds, by learned potentials and a fit to DFT's volumes", "space_group": "F-43m", "cell": {"a": 6.753}, "sites": [["Ag", "4a", 0, 0, 0], ["At", "4c", 0.25, 0.25, 0.25]]}}, "values": {"formation_energy_eV_per_atom": -0.092, "energy_above_hull_meV_per_atom": 60, "band_gap_eV": 0.82, "gap_is_direct": true, "least_direct_gap_eV": 0.82, "density_g_per_cm3": 7.03, "volume_Å3_per_atom": 37.54, "magnetic_order": "none", "formation_energy_with_spin_orbit_eV_per_atom": 0.002, "band_gap_with_spin_orbit_eV": 0.11, "least_direct_gap_with_spin_orbit_eV": 0.11, "dimensions_of_bonding": 3, "is_polar": false, "nearest_neighbours_Å": {"Ag–At": 2.9}, "neighbours": {"Ag": "4 At at 2.90 Å [AgAt₄ tetrahedron]", "At": "4 Ag at 2.90 Å"}, "lowest_mixture_of_other_formulas": [{"formula": "Ag5At6", "space_group": "C2/m", "share_of_atoms": 0.917, "formation_energy_eV_per_atom": -0.113, "structure_is_by_analogy": true}, {"formula": "Ag", "share_of_atoms": 0.083}], "energy_above_that_mixture_meV_per_atom": 11}, "notes_on_the_results": {"notes": ["The formation energy is relative to fcc Ag and solid At₂ (a calculated form, as the solid has never been made).", "The crystal lies 60 meV per atom above another structure of this formula, one built by analogy with a form of AgI, in space group P6_3mc. That structure has a formation energy of −0.152 eV per atom and 33.6 Å³ per atom, and is listed with 8 atoms in its primitive cell. On its own mesh of k-points, that structure's gap is 1.1 eV in r²SCAN+rVV10.", "The relaxed crystal is itself among the listed phases, one built by analogy with a form of AgBr.", "No moments survive from a start with parallel spins.", "The band gap is direct, at Γ.", "At its size, the gap in r²SCAN+rVV10 is typically 20 to 40% too narrow, by our tests, and can be under half the real one."]}, "run_times": {"relaxation_and_ground_state": ["The learned potential PET-MAD, first guess at the structure, which DFT may not use (2 atoms): 10 s on 4 vCPUs (AMD EPYC).", "Our DFT code, r²SCAN+rVV10 single point, 3 runs (2 atoms): from 4 s (6×6×6 k-mesh) to 12 s (12×12×12 k-mesh) on 4 vCPUs (Intel Xeon), summing to 25 s.", "Our DFT code, r²SCAN+rVV10 relaxation, 2 runs (2 atoms): 24 s (8×8×8 k-mesh, 6 steps) and 63 s (6×6×6 k-mesh, 11 steps) on 4 vCPUs (Intel Xeon).", "Our DFT code, r²SCAN+rVV10 single point with band energies, 2 runs (2 atoms, 7×7×7 k-mesh): 6 s (bands at 2 k-points) and 9 s (bands at 68 k-points) on 4 vCPUs (Intel Xeon).", "Our DFT code, r²SCAN+rVV10+SOC single point with band energies, 2 runs (2 atoms, 6×6×6 k-mesh): 18 s (bands at 6 k-points) and 47 s (with a search for the band edges over many further k-points) on 4 vCPUs (Intel Xeon).", "Together these used 13 vCPU-minutes."]}}